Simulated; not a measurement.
{"formula": "PaSe4Br6", "space_group": "P-1", "property": "magnetic ground state among collinear orders", "method": {"name": "r²SCAN+rVV10", "program": "dft", "known_error": "On insulators without a U in our tests, it told rightly whether a magnet has a net moment or is an antiferromagnet in 124 of 135, missed measured ordered moments by 0.4 μB on average, and gave an order to 9 of 22 that really have none. Its competing phases and elements may have used any of our builds. Put on one zero, their energies agreed within 0.13 meV per atom in nine of ten, but about one magnetic run in fifty ended in another state."}, "notes": ["The moments are spins alone, and a site's is that within a sphere whose radius is about 0.4 of its atom's shortest bond.", "A label such as Se1 counts that element's sites, in the structure's order.", "The values leave out spin–orbit coupling.", "Few compounds of Pa have been made, so a missing competing phase is likelier than usual.", "With spin–orbit coupling a gap in r²SCAN+rVV10 is usually too narrow, so it needn't be nearer the real one than the gap without."], "caution": "Some of these results are doubtful; see the notes after them.", "values": {"magnetic_order": "antiferromagnetic", "kind_of_order_is_decided_in_this_method": true, "net_moment_μB_per_formula_unit": 0.0, "site_moments_μB": {"Pa": [0.01, -0.01], "Se1": [0.13, -0.13], "Se2": [0.13, -0.13]}, "list_of_orders": [{"order": "the ground state's order (spins opposed in all of the Se2–Se2 pairs at 4.36 Å, none of the Se1–Se1 pairs at 5.00 Å and all at 6.72 Å)", "energy_meV_per_magnetic_atom": -1.8}, {"order": "spins opposed in all of the Se2–Se2 pairs at 4.36 Å, all of the Se1–Se1 pairs at 5.00 Å and half at 6.72 Å", "energy_meV_per_magnetic_atom": -1.7}, {"order": "spins opposed in all of the Se2–Se2 pairs at 4.36 Å, all of the Se1–Se1 pairs at 5.00 Å and all at 6.72 Å", "energy_meV_per_magnetic_atom": -1.2}, {"order": "parallel spins", "energy_meV_per_magnetic_atom": 0}]}, "structure": {"cell": {"a": 6.589, "b": 6.775, "c": 8.453, "alpha": 93.03, "beta": 98.37, "gamma": 97.91}, "sites": [["Pa", "1a", 0, 0, 0], ["Se", "2i", 0.3076, 0.5291, 0.3567], ["Se", "2i", 0.3741, 0.2776, 0.5301], ["Br", "2i", 0.0823, 0.8284, 0.718], ["Br", "2i", 0.1966, 0.3484, 0.9287], ["Br", "2i", 0.3602, 0.9178, 0.1639]], "relaxed_in": "r²SCAN+rVV10", "starting_structure": "a guess, made by putting other elements into another crystal's structure, and relaxing or resizing it with learned potentials"}, "ground_state": {"method": "r²SCAN+rVV10", "program": "dft", "energy_above_hull_meV_per_atom": 10}, "notes_on_the_results": {"notes": ["By their coarse meshes of k-points, the list's energies can be several meV off.", "The crystal's relaxation moved far from the starting structure.", "Spins are parallel out to 3.34 Å, and opposed in all of the Se2–Se2 pairs at 4.35 Å and in none of the Se1–Se1 pairs at 5.00 Å. Each spin is spread over several atoms or lies between them. The spin density's absolute value adds up to 1.07 μB per formula unit, and the moments within atomic spheres, without their signs, to 0.54. The state that counts as parallel spins has a net moment of 1.00 μB per formula unit.", "This is the lowest state found from 17 collinear starts. The list's distances and energies, per Se, are from rougher runs with fewer k-points, on the structure relaxed from parallel spins. With the two compared states relaxed and with the full k-points, this state lies 1.7 meV per Se below parallel spins. The list leaves out the starts that lost their opposed spins, or that were compared only on other k-points, and some higher states.", "In r²SCAN+rVV10, a gap as narrow as this crystal's is often half the real one, or less."]}}